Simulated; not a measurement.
{"film": "amorphous In–Zn oxide (In:Zn = 1:5)", "defect": "a doubly ionised oxygen vacancy", "series": "Oxygen vacancies in whole cells of amorphous In–Ga–Zn oxides, from film to film", "method": "Plane-wave PAW DFT in our DFT code, at the one k-point (¼, ¼, ¼) and at the film's own fixed lattice. r²SCAN found the structures, with the middle of a smooth cutoff at 330 eV in the searches and then at 540 eV. HSE06, DD-PBE0 and HISS are single points at those structures, at 510 eV. DD-PBE0 has 1/ε∞ = 0.253 of exact exchange, by the film's calculated ε∞, and HISS is a double range-separated hybrid. An even number of electrons was relaxed without spin, and then tested for a lower magnetic state in r²SCAN, but not in the hybrids. \"HSE06, relaxed\" has each structure converged again in HSE06. The search alone was at the k-point (½, ½, ½). A site is named by the metals about its O in the perfect film. A vacancy's site is the O's place that is left over when all O are matched to those by the least movement. The vacancy was relaxed at every O, and again with each near O halfway into it. Further starts came from a learned potential, which relaxed nine hard shakes at every O, and annealed the 16 lowest sites for 16 ps at up to 900 K. The neutral vacancy was relaxed at every O and about the lowest ionised forms, with metals drawn together, but had no anneal of its own, which may raise the level. A neutral form counts only if it keeps its electrons, though one that gives them to the conduction band may lie lower. A minimum or a hop wasn't kept if its atoms that move over 0.5 Å (16 or more, for a neutral form) form a chain across the cell, and so join their own images. A glass can relax for good when it's disturbed. So at low or limiting minima the defect was undone and the film relaxed, and any gain of over 0.05 eV was added back there, and at each minimum that is nearer to that film than to the first. That test can miss a gain, so a low site may still owe some of its depth to one. It can also find a gain that a form hadn't taken, which puts that form too high. A vacancy's O was put back in its own place and in other holes, 24 of them for the lowest sites. Hops between those minima were then tried in rounds, the likeliest to carry the flow first, by nudged elastic bands, and each saddle was converged and relaxed down both sides. It gets the lesser of their gains, and lies no lower than either. A converged elastic band also joins its own ends, at its top, and a low one that failed to was run longer, with twice the images. A band can step over a narrow saddle or a gain, or pass through a minimum or a hop that spans the cell, and so may join its ends too low. A minimum's chain across the cell was counted from the first film. But once the search had ended, up to two refused minima of charge +2 were tested further, if they lay over 0.05 eV under the lowest and had no chain as counted from a film that had relaxed for good. Each was kept if it stayed that low after more tests for a gain, and also after allowing for its change against plain vacancies in a cell four times as large. A gain that those tests found was also added back at any kept minimum that is nearer to its film than to every earlier one. The long-range barrier is the top of the lowest way that was found from a site to its own periodic image, over the cell's lowest site, without the zero-point energy. The diffusivity D is that of one defect in equilibrium on the whole periodic network, as the mean of three axes. The search aims at the lowest way in any direction, so D is often that of one channel, which repeats from cell to cell. Rates are from harmonic transition-state theory with quantum modes and no thermal expansion, times Skodje and Truhlar's tunnelling factor for a parabolic barrier. A prefactor is one saddle's rate divided by exp(−barrier/kT), so it includes the zero-point energy, which the barrier leaves out. Every method's rate has r²SCAN's prefactor, in which any other mode within 15 cm⁻¹ of zero counts as 15. The modes are the whole cell's, at the search's settings. A site's share of the time includes its vibrations' free energy, and a rate from the lowest site counts only for that site's share. Only the sites and saddles that matter most were converged at 540 eV, and have their own hybrids and modes. The rest keep the search's energies, moved as those moved on average, though a hybrid can reorder them by a few tenths of an eV. A linear fit of ours, of the hybrids' energies to interatomic distances, then picked any further minima of charge +2 that a hybrid might put under the lowest, and up to three of those were converged too. One was passed over if it lay in another relaxed film, or if its own or a neighbour's undoing showed a gain in r²SCAN, or by that fit one of over half its depth in a hybrid. No value is the fit's. It also picked saddles to converge, where their assumed heights made a hybrid's way across seem too low or too high. A step's free energy is never taken as lower than that of either end. Where unconverged minima more than halved D in that way, the weightiest were converged too. A missed hop would make D too low, and a missed deeper site too high. A real film also has rarer and deeper sites than one cell, and other defects that trap, so fewer defects should move more slowly there. A formation energy has the Fermi level at the same method's conduction edge, with the atoms at rest, counts O from ½O₂ and H from ½H₂, and has Kumagai and Oba's correction for a charge's images, as the mean over the cell's converged structures at that charge. The level is the Fermi level at which the lowest forms that were found at the two charges tie, wherever they lie in the cell. It's counted from that edge, so one in the gap is negative. D is the vacancy's, as the net flow of O that it carries, and not a tracer's. D at the edge is for the Fermi level at the conduction edge, if the ionised vacancy freely becomes the cell's lowest neutral one, which is assumed not to move. That one's hops would raise it, and a lower neutral form would lower it. It leaves out the charge +1, and the change in vibrations between those two. In, Ga and Zn count as bonded to O within 2.65, 2.35 and 2.5 Å, and to H within 2.45, 2.2 and 2.25. A bond to O is broken or made if it passes that by 0.15 Å on both sides.", "film's_making": "The film is modelled by 6 cubic, periodic and stoichiometric cells of 150 atoms, with no surface and no hydrogen of their own. A learned potential cooled each from a melt, at 30 K/ps from 1,900 to 700 K, at no pressure. Most compositions were cooled more slowly, but those like this one then tend to crystallise. 2 more of this film's cells were dropped for beginning to crystallise. r²SCAN relaxed the cells to zero pressure, though a cube keeps a shear stress of about 1 GPa, and aged them: it put a vacancy (neutral, and +2) or a proton at each O, or a hydride beside each metal atom, relaxed, undid that and relaxed again, and kept any form that was over 0.04 eV lower with no O–O or metal–metal bond. A wider search can still find lower ones. A sputtered or ALD film isn't made so, and its structure may differ.", "known_errors": "An ionised vacancy's change fills much of so small a cell, so one cell's figures are rough. In six cells of different compositions, r²SCAN's search went on with more starts at every O, about 65% more hops and a longer anneal at 1,000 K. That found a lower way across in three, by 0.10 to 0.32 eV, and moved the barrier by 0.13 eV (root mean square; 9%) and D at 300 °C by 0.9 of a decade. In 12 cells the lowest site and the two weightiest saddles were converged again in a cell eight times as large, in r²SCAN at the lower cutoff and with no new search. The heights of 19 saddles moved by 0.27 eV (root mean square; 19% of the mean barrier), and by up to 0.8, while 5 didn't converge. None of those cells was of lowered density. A minimum that is nearer to several relaxed films than to the first takes the greatest of their gains, which may be too much. At the search's own sites every method takes r²SCAN's gain, which the lowest has in about a third of the cells. Some of a site's depth in a hybrid may be a gain of the film's that r²SCAN lacks. The remaining tests were of single hops in such films. At the full cutoff and with opposite finite differences, 12 hops' r²SCAN prefactors moved by 0.08 of a decade (root mean square; 20%), but the harmonic approximation itself wasn't tested. At the same structures, 31 r²SCAN barriers differed in VASP by 0.05 eV (root mean square; 6%). Against the RPA at the same structures, 36 barriers of defects with H were on average 12% lower in r²SCAN, and 7 to 8% in HSE06 and DD-PBE0, while HISS's scattered by 12%. For 24 of bare vacancies, the root mean square difference was 5% in HSE06 and DD-PBE0, 10% in r²SCAN and 14% in HISS.", "lab_check": "We found no measured barrier or rate that is known to be this defect's, so these values are unchecked. Models of films' anneals and transistors' drift that were built on like calculations have missed their tests against measurements.", "cell": {"name": "cell 2", "atoms": "In12 Zn60 O78", "side_Å": 12.24, "film's_density_g/cm³": 5.92, "defects_per_cm³": "5e+20"}, "search": "608 relaxations and 608 tried hops gave 461 minima and 277 saddles that were kept. Of those, 4 sites and 8 tops were converged at 540 eV and kept, which in r²SCAN at 300 °C have 99% of the defect's time and 93% of the resistance. The main ones are given.", "lowest_sites": [{"site": "O 105 (Zn4)", "film's_change": {"furthest_move": "Zn by 1.26 Å", "move_over_0.5_Å": "1 Zn and 1 O", "bonds_broken": "1 Zn–O", "bonds_made": "2 Zn–O"}, "over_the_lowest_eV": {"r²SCAN": 0.0, "HSE06": 0.0, "DD-PBE0": 0.0, "HISS": 0.01, "HSE06, relaxed": 0.0}, "share_of_the_defect's_time_in_r²SCAN": {"100 °C": "81%", "400 °C": "48%"}}, {"site": "O 105 (Zn4)", "film's_change": {"furthest_move": "Zn by 1.28 Å", "move_over_0.5_Å": "1 Zn and 3 O", "bonds_broken": "1 In–O and 3 Zn–O", "bonds_made": "3 Zn–O"}, "over_the_lowest_eV": {"r²SCAN": 0.07, "HSE06": 0.02, "DD-PBE0": 0.02, "HISS": 0.0, "HSE06, relaxed": 0.02}, "share_of_the_defect's_time_in_r²SCAN": {"100 °C": "11%", "400 °C": "19%"}}, {"site": "O 105 (Zn4)", "film's_change": {"furthest_move": "Zn by 1.28 Å", "move_over_0.5_Å": "1 Zn and 2 O", "bonds_broken": "1 Zn–O", "bonds_made": "2 Zn–O"}, "over_the_lowest_eV": {"r²SCAN": 0.11, "HSE06": 0.08, "DD-PBE0": 0.08, "HISS": 0.03, "HSE06, relaxed": 0.07}, "share_of_the_defect's_time_in_r²SCAN": {"100 °C": "8%", "400 °C": "29%"}}], "lowest_way_across_in_r²SCAN": {"steps": 11, "sites": "O 93 (Zn4), O 141 (InZn3), O 99 (Zn4), O 105 (Zn4), O 127 (InZn3), O 144 (Zn5), O 77 (InZn3), O 93 (Zn4)"}, "limiting_steps": [{"step": "one O shifts, by under 1.5 Å", "top": "a saddle", "sites": ["Zn4"], "O_moves_Å": 1.08, "film's_change": {"furthest_move": "O by 1.08 Å", "move_over_0.5_Å": "1 O", "bonds_broken": "2 Zn–O", "bonds_made": "1 Zn–O"}, "moving_O's_metals": "Zn at 1.90 Å (4 O), Zn at 1.94 Å (4 O), Zn at 1.94 Å (5 O), Zn at 2.38 Å (5 O)", "atoms_within_3.5_Å_of_the_moving_O_xyz": "O 0.00 0.00 0.00; Zn -0.73 1.75 0.14; Zn 1.75 -0.76 0.32; Zn -0.68 -1.76 -0.46; Zn -1.28 -0.53 1.93; Zn 1.16 0.14 -2.32; O 1.18 -1.72 -1.60; O -2.24 1.00 1.23; O 2.66 0.87 0.75; Zn 1.38 1.33 2.21; O -0.29 -2.68 1.26; O 0.25 -0.06 3.11; O -2.59 -1.59 -0.73; O 0.47 2.81 1.27; O -1.55 2.71 -1.28; Zn -3.41 -0.04 0.10", "imaginary_wavenumber_cm⁻¹": 160, "over_the_lowest_site_eV": {"r²SCAN": 1.69, "HSE06": 1.79, "DD-PBE0": 1.8, "HISS": 1.92, "HSE06, relaxed": 1.8}, "prefactor_from_r²SCAN's_lowest_site_THz": {"100 °C": 51.0, "200 °C": 50.0, "300 °C": 49.0, "400 °C": 49.0}, "share_of_the_network's_resistance_in_r²SCAN": {"100 °C": "50%", "400 °C": "19%"}, "sets_the_barrier_in": ["r²SCAN", "DD-PBE0"], "notes": ["Here or in a minimum beside it the film itself has relaxed for good, for which 0.06 eV, from the search, was added to every method's energy."]}, {"step": "the film rearranges about the defect", "top": "a saddle", "sites": ["Zn5", "Zn4"], "O_moves_Å": 1.42, "film's_change": {"furthest_move": "O by 1.47 Å", "move_over_0.5_Å": "5 O, 2 Zn and 1 In", "bonds_broken": "1 In–O and 6 Zn–O", "bonds_made": "1 In–O and 5 Zn–O"}, "moving_O's_metals": "Zn at 1.93 Å (4 O), Zn at 1.95 Å (4 O), Zn at 2.02 Å (5 O), In at 2.54 Å (5 O)", "atoms_within_3.5_Å_of_the_moving_O_xyz": "O 0.00 0.00 0.00; Zn -0.52 -1.00 -1.56; Zn -1.42 0.45 1.27; Zn 1.93 0.05 -0.61; In 1.18 -1.50 1.68; Zn -0.59 2.41 -0.59; O 2.25 0.32 1.45; O 1.22 -2.52 -0.19; O 1.80 1.97 -1.17; Zn 1.22 2.11 1.68; O 0.96 -0.29 -2.80; O -0.50 1.69 2.42; O -2.29 1.94 0.26; O -2.50 -0.67 -1.56; O -2.58 -0.84 2.05", "imaginary_wavenumber_cm⁻¹": 139, "over_the_lowest_site_eV": {"r²SCAN": 1.79, "HSE06": 1.81, "DD-PBE0": 1.82, "HISS": 1.96, "HSE06, relaxed": 1.8}, "prefactor_from_r²SCAN's_lowest_site_THz": {"100 °C": 400.0, "200 °C": 410.0, "300 °C": 410.0, "400 °C": 420.0}, "share_of_the_network's_resistance_in_r²SCAN": {"100 °C": "18%", "400 °C": "42%"}}, {"step": "the film rearranges about the defect", "top": "a saddle", "sites": ["InZn3"], "O_moves_Å": 1.33, "film's_change": {"furthest_move": "O by 1.33 Å", "move_over_0.5_Å": "2 O", "bonds_broken": "4 Zn–O", "bonds_made": "2 Zn–O"}, "moving_O's_metals": "Zn at 1.87 Å (4 O), Zn at 1.89 Å (4 O), Zn at 1.96 Å (4 O), Zn at 2.47 Å (5 O)", "atoms_within_3.5_Å_of_the_moving_O_xyz": "O 0.00 0.00 0.00; Zn -0.69 -1.73 -0.12; Zn -0.60 1.75 0.41; Zn 1.83 -0.55 0.43; Zn 1.51 0.62 -1.86; O 2.29 1.30 -0.11; Zn -1.32 -0.51 2.27; O 1.73 -1.57 -1.34; O -2.13 1.05 1.50; O -0.12 -2.53 1.62; O -2.60 -1.56 -0.34; O 0.62 2.71 1.65; O -1.35 2.81 -0.99; Zn 1.42 1.24 2.68; Zn 0.10 -2.05 -2.56; O 2.42 -0.67 2.27; Zn -3.36 0.05 0.41; O 0.12 0.01 3.50", "imaginary_wavenumber_cm⁻¹": 156, "over_the_lowest_site_eV": {"r²SCAN": 1.71, "HSE06": 1.79, "DD-PBE0": 1.8, "HISS": 1.9, "HSE06, relaxed": 1.79}, "prefactor_from_r²SCAN's_lowest_site_THz": {"100 °C": 40.0, "200 °C": 42.0, "300 °C": 43.0, "400 °C": 44.0}, "share_of_the_network's_resistance_in_r²SCAN": {"100 °C": "18%", "400 °C": "13%"}, "sets_the_barrier_in": ["HSE06", "HISS", "HSE06, relaxed"]}], "long-range_barrier_eV": {"r²SCAN": 1.69, "HSE06": 1.79, "DD-PBE0": 1.8, "HISS": 1.9, "HSE06, relaxed": 1.79}, "its_range_across_methods": {"eV": 0.22, "percent_of_their_mean": 12}, "that_barrier_plus_the_lowest_site's_formation_energy_eV": {"r²SCAN": 2.91, "HSE06": 3.19, "DD-PBE0": 3.84, "HISS": 4.23, "HSE06, relaxed": 3.22}, "plainly_relaxed_vacancies_over_the_lowest_site_in_r²SCAN_eV": {"least": 0.0, "median": 2.08}, "level_(+2/0)_between_the_lowest_forms,_from_the_conduction_edge_eV": {"r²SCAN": 0.8, "HSE06": 0.6, "DD-PBE0": 0.29, "HISS": 0.32, "HSE06, relaxed": 0.58}, "diffusivity": {"100 °C": {"log10_of_D_in_cm²/s": {"r²SCAN": -23.2, "HSE06": -24.3, "DD-PBE0": -24.4, "HISS": -26.3, "HSE06, relaxed": -24.2}, "range_in_decades": 3.1, "log10_of_D_at_the_edge": "the same"}, "200 °C": {"log10_of_D_in_cm²/s": {"r²SCAN": -18.4, "HSE06": -19.2, "DD-PBE0": -19.3, "HISS": -20.9, "HSE06, relaxed": -19.1}, "range_in_decades": 2.5, "log10_of_D_at_the_edge": "the same"}, "300 °C": {"log10_of_D_in_cm²/s": {"r²SCAN": -15.3, "HSE06": -15.9, "DD-PBE0": -16.0, "HISS": -17.3, "HSE06, relaxed": -15.9}, "range_in_decades": 2.0, "log10_of_D_at_the_edge": "the same"}, "400 °C": {"log10_of_D_in_cm²/s": {"r²SCAN": -13.1, "HSE06": -13.6, "DD-PBE0": -13.7, "HISS": -14.8, "HSE06, relaxed": -13.6}, "range_in_decades": 1.8, "log10_of_D_at_the_edge": "the same"}}, "Arrhenius_fit_of_D": {"activation_energy_eV": {"r²SCAN": 1.69, "HSE06": 1.77, "DD-PBE0": 1.78, "HISS": 1.91, "HSE06, relaxed": 1.77}, "log10_of_D0_in_cm²/s": {"r²SCAN": -0.4, "HSE06": -0.3, "DD-PBE0": -0.3, "HISS": -0.5, "HSE06, relaxed": -0.3}}, "notes": ["The defect was undone at 37 minima of charge +2, and gains of up to 0.10 eV were added back at 44 of all 461.", "The closing checks raised the way's top by 0.06 eV in r²SCAN, and no other way was tried after that."], "run_times": ["rough r²SCAN relaxations of a search, in our DFT code, 151 runs (150 atoms): 41 to 1,316 s each on 4 vCPUs (AMD EPYC, Intel Xeon).", "rough r²SCAN searches for saddles, from guesses or nudged elastic bands, with their descents, in our DFT code, 428 runs (149 atoms): 60 to 3,738 s each on 4 vCPUs (AMD EPYC, Intel Xeon).", "rough r²SCAN nudged elastic bands with twice the images, and their saddles and descents, in our DFT code (149 atoms): 921 s on 8 vCPUs (Intel Xeon).", "r²SCAN relaxation and single point, in our DFT code, 4 runs (149 atoms): 200 to 416 s each on 8 vCPUs (Intel Xeon).", "single points in HSE06, DD-PBE0, HISS, with the search for lower states, in our DFT code, 12 runs (149 atoms): 35 to 51 s each on one H100.", "HSE06 relaxation and single point, in our DFT code, 4 runs (149 atoms): 19 to 24 s each on one H100.", "the whole cell's rough r²SCAN force constants, by finite differences, in our DFT code, 12 runs (149 atoms): 96 to 143 s each on one H100.", "r²SCAN saddle search and single point, in our DFT code, 8 runs (149 atoms): 142 to 683 s each on 8 vCPUs (AMD EPYC, Intel Xeon).", "HSE06 saddle search and single point, in our DFT code, 8 runs (149 atoms): 22 to 55 s each on one H100.", "the molecule O₂ in each method, in our DFT code (2 atoms): 44 s on one H200."]}